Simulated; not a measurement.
{"series": "Adsorption of H2O on α-Al₂O₃(1-102)", "what_changes": "how the surface is ended", "about": "These values are gathered from the members' own records, and the series may have further members that aren't given here. A pair of members is compared in the methods that have both. The methods disagree on it if two put it in opposite orders, each by more than any stated margin, and it's otherwise too close to tell if one is within that margin. Signs are counted likewise. A percentage is null where the mean size is within the margin. Agreement between methods doesn't show that they're right.", "quantities": [{"quantity": "adsorption energy, in eV", "methods_and_checks": ["Plane-wave PAW DFT, with one adsorbate in a periodic slab's cell. A learned potential proposed the poses, r²SCAN+rVV10 relaxed the best, and the other functionals took its lowest structure, which they relaxed again on metals and left as it was elsewhere, so another form may be lower in them. Each value is for the lowest structure found in which the adsorbate stays whole, counted from the clean slab and the free adsorbate, and is negative for binding. A member that reacted in every start, or in effect in its lowest structure, is missing. Reactions weren't searched for and no barrier was calculated, so a member with no remark on a lower product may be only metastable too. Members can also differ in their cell, as each one's coverage shows, and unlike surfaces in their slab's thickness and in how fully they're ended."], "members": [{"member": "bare α-Al₂O₃(1-102)", "note": "0.8 per nm²; O bonded to the surface's Al at 1.92 Å, hydrogen-bonded", "r²SCAN+rVV10": -1.61, "rev-vdW-DF2": -1.49, "RPBE-D3": -1.36, "HSE06-D3": -1.52, "ωB97M-V": -1.54}, {"member": "fluorinated α-Al₂O₃(1-102), with 8.2 terminal F and 8.2 bridging F per nm²", "note": "0.8 per nm²; O bonded to the surface's Al at 1.85 Å, hydrogen-bonded, with 2 Al–O and 1 Al–F bonds of the slab opened; counted from a metastable form of the clean slab; its class is unchecked against measurements", "r²SCAN+rVV10": -1.96, "rev-vdW-DF2": -1.75, "RPBE-D3": -1.59, "HSE06-D3": -1.82, "ωB97M-V": -1.9}, {"member": "hydroxylated α-Al₂O₃(1-102), with 4.1 terminal OH and 4.1 bridging OH per nm²", "note": "0.8 per nm²; O bonded to the surface's Al at 1.88 Å, hydrogen-bonded; counted from a metastable form of the clean slab; its class is unchecked against measurements", "r²SCAN+rVV10": -2.06, "rev-vdW-DF2": -1.83, "RPBE-D3": -1.69, "HSE06-D3": -1.98, "ωB97M-V": -2.01}], "agreement": {"margin": 0.05, "all methods": {"on_each_member's_sign": {"agree": 3, "disagree": 0}, "on_each_pair's_order": {"agree": 3, "disagree": 0}}, "rev-vdW-DF2 against r²SCAN+rVV10": {"on_each_member's_sign": {"agree": 3, "disagree": 0}, "on_each_pair's_order": {"agree": 3, "disagree": 0}, "mean_difference": 0.187, "mean_absolute_difference_as_percent_of_the_mean_size": 9.9, "mean_absolute_difference_in_changes_between_members_as_percent_of_their_mean_size": 24.4}, "RPBE-D3 against r²SCAN+rVV10": {"on_each_member's_sign": {"agree": 3, "disagree": 0}, "on_each_pair's_order": {"agree": 3, "disagree": 0}, "mean_difference": 0.33, "mean_absolute_difference_as_percent_of_the_mean_size": 17.6, "mean_absolute_difference_in_changes_between_members_as_percent_of_their_mean_size": 26.7}, "HSE06-D3 against r²SCAN+rVV10": {"on_each_member's_sign": {"agree": 3, "disagree": 0}, "on_each_pair's_order": {"agree": 3, "disagree": 0}, "mean_difference": 0.103, "mean_absolute_difference_as_percent_of_the_mean_size": 5.5, "mean_absolute_difference_in_changes_between_members_as_percent_of_their_mean_size": 13.3}, "ωB97M-V against r²SCAN+rVV10": {"on_each_member's_sign": {"agree": 3, "disagree": 0}, "on_each_pair's_order": {"agree": 3, "disagree": 0}, "mean_difference": 0.06, "mean_absolute_difference_as_percent_of_the_mean_size": 3.2, "mean_absolute_difference_in_changes_between_members_as_percent_of_their_mean_size": 4.4}}}]}